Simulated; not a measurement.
{"film": "amorphous In–Ga–Zn oxide (In:Ga:Zn = 1:3:6)", "defect": "one added F", "series": "Added F atoms in amorphous In–Ga–Zn oxide (In:Ga:Zn = 1:3:6), from site to site", "method": "Plane-wave PAW DFT in our DFT code, at the one k-point (¼, ¼, ¼) and at the film's own fixed lattice. r²SCAN found the structures, with the middle of a smooth cutoff at 330 eV in the searches and then at 540 eV. HSE06, DD-PBE0 and HISS are single points at those structures, at 510 eV. DD-PBE0 has 1/ε∞ = 0.288 of exact exchange, by the film's calculated ε∞, and HISS is a double range-separated hybrid. An even number of electrons was relaxed without spin, and then tested for a lower magnetic state in r²SCAN, but not in the hybrids. \"HSE06, relaxed\" is no single point, but has each structure converged again in HSE06. At each charge DFT relaxed starting structures about the site. Where a first round of those gave a form of the wanted sort, with an even number of electrons, a learned potential proposed more. The lowest form of that sort was taken, which needn't be the lowest in the cell. Where hops were searched, it then settled, step by step, into any lower minimum that it reaches with its charge kept, either over less than 0.2 eV or, if that minimum is no hop away, by a way no higher than its lowest hop. The film wasn't annealed about it. Only the ion F⁻ was searched, between the film's atoms or in the place of an O that it pushes out. The first starts lay within about 3.5 Å of the chosen O, and were followed wherever they relaxed to. A hop moves the defect by over 1.5 Å, or changes which anions are bonded to each other. It keeps its charge all the way, and in r²SCAN has a barrier back of at least 0.15 eV. Ways on which the charge leaves for a band weren't aimed at, and don't count. A move of under 2.5 Å counts only if the ion both loses a metal and gains one. Changing places with an O was hardly searched. A hop may only cross the void that it's in, and leaving that can take several times as much, so the lowest doesn't show how mobile it is. A hop's barrier is r²SCAN's highest saddle over the start, with no zero-point energy or correction for images. Where it has several, those within 0.1 eV of that one were tested too, and some lower ones, as where its prefactor is large. Its rate adds the waiting time over any of them that lengthens the wait by a quarter or more in some method. An untested one may still be the slowest. A rate is along that one way, and counts no time in any minimum but the start. A hop's end may fall further. A single hop may be undone, so these aren't the activation energies of diffusion. Climbing-image nudged elastic bands (NEBs) ran towards the likeliest neighbouring minima. A saddle was sought at each hump, and any that converged was relaxed down both sides, until saddles, or NEBs with no hump, joined the two ends, or a few rounds had run. The lowest hops found are given, with each sort of end in turn. Rates are from harmonic transition-state theory with quantum modes and no thermal expansion, times Skodje and Truhlar's tunnelling factor for a parabolic barrier. A prefactor is one saddle's rate divided by exp(−barrier/kT), so it includes the zero-point energy, which the barrier leaves out. Every method's rate has r²SCAN's prefactor, in which any other mode within 15 cm⁻¹ of zero counts as 15. The modes are the whole cell's, at the lower cutoff. Structures and charges are r²SCAN's. A way that was still unjoined after a few rounds of NEBs was dropped, unless those put it under every joined hop, in which case more were run. In, Ga and Zn count as bonded to O, F or N within 2.65, 2.35 and 2.5 Å, and to Cl within 0.35 more. Two anions are bonded within 2.1 Å, or 2.3 with Cl. A metal's count of O leaves out an added O₂. Its bond to O is broken or made if it passes that length by 0.15 Å on both sides.", "film's_making": "The film is modelled by 8 cubic, periodic and stoichiometric cells of 154 atoms, with no surface and no hydrogen of their own. A learned potential cooled each from a melt, at 10 K/ps from 1,900 to 700 K, at no pressure. r²SCAN relaxed the cells to zero pressure, though a cube keeps a shear stress of about 1 GPa, and aged them: it put a vacancy (neutral, and +2) or a proton at each O, or a hydride beside each metal atom, relaxed, undid that and relaxed again, and kept any form that was over 0.04 eV lower with no O–O or metal–metal bond. A wider search can still find lower ones. A sputtered or ALD film isn't made so, and its structure may differ.", "known_errors": "At 14 sites of seven such defects in two compositions, r²SCAN's search was repeated with about twice the starts and paths. Two, of F and Cl in an O's place, found lower starts and hadn't ended. Of the others' 14 lowest barriers, eight stayed within 0.05 eV, and six fell, by 3 to 23%, so a lower hop is often missed. Converged again in cells four times as large, in r²SCAN at the lower cutoff, 13 barriers moved by 0.06 eV (root mean square; 4% of their mean), and one of them by about 20%. Another, which moves 26 atoms, didn't converge there. At the same structures, 94 r²SCAN barriers, none of them O₂'s, differed in VASP by 0.05 eV (root mean square; 4% of their mean), and the oxide ion's by 9%. Against the RPA at the same structures, 131 barriers of F, Cl, N₂ and the oxide ion differed by 8% in r²SCAN, 4% in HSE06, 5% in DD-PBE0 and 14% in HISS (root mean squares, over their mean of 1.3 eV). These defects' prefactors weren't tested, and nor was the harmonic approximation.", "lab_check": "We know of no measured barrier or rate that is surely this defect's, so these values are unchecked.", "cell": {"atoms": "In7 Ga21 Zn42 O84", "side_Å": 12.48, "film's_density_g/cm³": 5.44}, "site": "cell 8, site 132, an O that was chosen at random, apart from its cell's others", "charges": [{"charge": "−1", "start": {"it_is": "a fluoride ion", "its_anions": [{"atom": "F", "its_metals_(and_how_many_O_each_has)": "Zn at 2.06 Å (4 O), Zn at 2.09 Å (4 O), Zn at 2.23 Å (4 O)", "Bader_charge_e": -0.81}]}, "search": "21 relaxations at neighbouring places, 22 NEBs and 24 saddles, some of which may be the same", "hops": [{"hop": "F moves to another place", "found_by": "the search from cell 8, site 103, which reached this same start", "its_move_Å": 2.9, "its_metals": {"kept": "none", "lost": "Zn3", "gained": "Zn3"}, "saddles_on_the_way": 1, "film's_change": {"furthest_move": "F by 2.90 Å", "move_over_0.5_Å": "1 F and 1 O"}, "saddle": {"its_unstable_mode_moves_most": "F", "its_anions": [{"atom": "F", "its_metals_(and_how_many_O_each_has)": "Zn at 2.01 Å (4 O), Zn at 2.11 Å (4 O)", "Bader_charge_e": -0.81}], "atoms_within_3.5_Å_of_the_moving_F_xyz": "F 0.00 0.00 0.00; Zn -0.67 1.66 0.91; Zn 0.72 -0.91 -1.76; O -0.10 -2.46 -0.61; O 2.34 0.16 -1.45; Zn 1.26 -2.33 0.87; O 1.11 2.54 0.30; O -2.52 0.88 0.82; Zn 0.23 -0.46 2.90; O -0.10 1.34 2.80; Zn 1.95 2.00 -1.39; Ga -1.96 -2.46 -0.86; Zn 3.35 0.03 0.22; Zn -2.81 -0.67 1.84", "imaginary_wavenumber_cm⁻¹": 92}, "end": {"it_is": "a fluoride ion", "its_anions": [{"atom": "F", "its_metals_(and_how_many_O_each_has)": "Zn at 2.08 Å (4 O), Zn at 2.10 Å (3 O), Zn at 2.18 Å (4 O)", "Bader_charge_e": -0.81}]}, "end_over_the_start_eV": {"r²SCAN": 0.64, "HSE06": 0.68, "DD-PBE0": 0.7, "HISS": 0.79, "HSE06, relaxed": 0.68}, "barrier_eV": {"r²SCAN": 0.99, "HSE06": 1.06, "DD-PBE0": 1.11, "HISS": 1.34, "HSE06, relaxed": 1.07}, "barrier's_range_across_methods": {"eV": 0.35, "percent_of_their_mean": 31}, "zero-point_change_eV": -0.08, "rates": {"100 °C": {"prefactor_THz": 120.0, "log10_of_the_rate_per_second": {"r²SCAN": 0.8, "HSE06": -0.2, "DD-PBE0": -0.9, "HISS": -4.0, "HSE06, relaxed": -0.3}, "range_in_decades": 4.7}, "250 °C": {"prefactor_THz": 86.0, "log10_of_the_rate_per_second": {"r²SCAN": 4.4, "HSE06": 3.7, "DD-PBE0": 3.2, "HISS": 1.1, "HSE06, relaxed": 3.7}, "range_in_decades": 3.4}, "400 °C": {"prefactor_THz": 74.0, "log10_of_the_rate_per_second": {"r²SCAN": 6.5, "HSE06": 5.9, "DD-PBE0": 5.5, "HISS": 3.9, "HSE06, relaxed": 5.9}, "range_in_decades": 2.6}}}, {"hop": "F moves to another place", "its_move_Å": 2.84, "its_metals": {"kept": "none", "lost": "Zn3", "gained": "Zn3"}, "saddles_on_the_way": 1, "film's_change": {"furthest_move": "F by 2.84 Å", "move_over_0.5_Å": "1 F, 1 Zn and 3 O", "bonds_broken": "2 Zn–O", "bonds_made": "1 In–O and 2 Zn–O"}, "saddle": {"its_unstable_mode_moves_most": "F", "its_anions": [{"atom": "F", "its_metals_(and_how_many_O_each_has)": "Zn at 2.01 Å (4 O), Zn at 2.09 Å (4 O)", "Bader_charge_e": -0.81}], "atoms_within_3.5_Å_of_the_moving_F_xyz": "F 0.00 0.00 0.00; Zn -0.66 1.63 0.97; Zn 0.73 -0.94 -1.72; O -0.07 -2.50 -0.54; O 2.37 0.12 -1.38; O 1.15 2.51 0.36; O -2.50 0.86 0.91; Zn 1.28 -2.44 0.94; Zn 0.95 -0.24 2.77; Zn 2.00 1.95 -1.31; O 0.07 1.37 2.82; Ga -1.93 -2.50 -0.81; Zn 3.41 -0.04 0.26; Zn -2.76 -0.71 1.90; O -0.25 -0.30 -3.43", "imaginary_wavenumber_cm⁻¹": 93}, "end": {"it_is": "a fluoride ion", "its_anions": [{"atom": "F", "its_metals_(and_how_many_O_each_has)": "Zn at 2.05 Å (3 O), Zn at 2.12 Å (4 O), Zn at 2.17 Å (4 O)", "Bader_charge_e": -0.81}]}, "end_over_the_start_eV": {"r²SCAN": 0.59, "HSE06": 0.62, "DD-PBE0": 0.63, "HISS": 0.72, "HSE06, relaxed": 0.62}, "barrier_eV": {"r²SCAN": 1.01, "HSE06": 1.07, "DD-PBE0": 1.11, "HISS": 1.33, "HSE06, relaxed": 1.07}, "barrier's_range_across_methods": {"eV": 0.31, "percent_of_their_mean": 28}, "zero-point_change_eV": -0.08, "rates": {"100 °C": {"prefactor_THz": 150.0, "log10_of_the_rate_per_second": {"r²SCAN": 0.5, "HSE06": -0.2, "DD-PBE0": -0.8, "HISS": -3.7, "HSE06, relaxed": -0.3}, "range_in_decades": 4.2}, "250 °C": {"prefactor_THz": 110.0, "log10_of_the_rate_per_second": {"r²SCAN": 4.3, "HSE06": 3.8, "DD-PBE0": 3.3, "HISS": 1.3, "HSE06, relaxed": 3.7}, "range_in_decades": 3.0}, "400 °C": {"prefactor_THz": 96.0, "log10_of_the_rate_per_second": {"r²SCAN": 6.4, "HSE06": 6.0, "DD-PBE0": 5.7, "HISS": 4.1, "HSE06, relaxed": 5.9}, "range_in_decades": 2.3}}}, {"hop": "F moves to another place", "its_move_Å": 2.94, "its_metals": {"kept": "Zn", "lost": "Zn2", "gained": "Zn2"}, "saddles_on_the_way": 1, "film's_change": {"furthest_move": "F by 2.94 Å", "move_over_0.5_Å": "1 F and 2 O", "bonds_made": "1 Zn–O"}, "saddle": {"its_unstable_mode_moves_most": "F", "its_anions": [{"atom": "F", "its_metals_(and_how_many_O_each_has)": "Zn at 1.99 Å (4 O), Zn at 2.33 Å (3 O), Zn at 2.35 Å (4 O)", "Bader_charge_e": -0.81}], "atoms_within_3.5_Å_of_the_moving_F_xyz": "F 0.00 0.00 0.00; Zn 0.89 0.29 1.75; Zn -0.08 -1.55 -1.74; Zn -2.31 -0.42 -0.06; O -1.29 -2.07 -0.32; O 0.64 2.26 1.13; O -2.04 1.44 -0.78; Ga -0.84 2.53 0.03; O 1.41 -1.55 1.89; Zn -0.16 -2.54 1.26; O 2.76 -0.80 -1.12; O 0.34 -0.37 -3.13; Zn 2.47 -2.12 0.22; O 2.71 0.99 1.97", "imaginary_wavenumber_cm⁻¹": 81}, "end": {"it_is": "a fluoride ion", "its_anions": [{"atom": "F", "its_metals_(and_how_many_O_each_has)": "Zn at 2.04 Å (3 O), Zn at 2.20 Å (4 O), Zn at 2.21 Å (4 O)", "Bader_charge_e": -0.81}]}, "end_over_the_start_eV": {"r²SCAN": 1.06, "HSE06": 1.13, "DD-PBE0": 1.13, "HISS": 1.18}, "barrier_eV": {"r²SCAN": 1.23, "HSE06": 1.29, "DD-PBE0": 1.3, "HISS": 1.37, "HSE06, relaxed": 1.29}, "barrier's_range_across_methods": {"eV": 0.13, "percent_of_their_mean": 10}, "zero-point_change_eV": -0.01, "rates": {"100 °C": {"prefactor_THz": 6.4, "log10_of_the_rate_per_second": {"r²SCAN": -3.8, "HSE06": -4.6, "DD-PBE0": -4.8, "HISS": -5.6, "HSE06, relaxed": -4.7}, "range_in_decades": 1.8}, "250 °C": {"prefactor_THz": 6.3, "log10_of_the_rate_per_second": {"r²SCAN": 0.9, "HSE06": 0.4, "DD-PBE0": 0.2, "HISS": -0.4, "HSE06, relaxed": 0.3}, "range_in_decades": 1.3}, "400 °C": {"prefactor_THz": 6.2, "log10_of_the_rate_per_second": {"r²SCAN": 3.6, "HSE06": 3.1, "DD-PBE0": 3.0, "HISS": 2.6, "HSE06, relaxed": 3.1}, "range_in_decades": 1.0}}, "notes": ["At the end, relaxing in HSE06 led to another structure, with a move of 1.0 Å, so that has no value."]}], "barriers_of_the_other_hops_that_were_found,_in_r²SCAN_at_the_lower_cutoff_eV": [2.12, 2.25, 2.45]}], "note_on_the_runs": "A run of rough relaxations has up to four, with the time of all and the steps of the longest.", "run_times": ["rough r²SCAN relaxations of a search, in our DFT code, 12 runs (155 atoms): 144 to 848 s each on 4 vCPUs (AMD EPYC, Intel Xeon).", "rough r²SCAN bands, with their saddles and descents, in our DFT code, 48 runs (155 atoms): 165 to 7,235 s each on 4 vCPUs (AMD EPYC, Intel Xeon).", "r²SCAN saddle search and single point, in our DFT code, 4 runs (155 atoms): 197 to 392 s each on 8 vCPUs (AMD EPYC, Intel Xeon).", "single points in HSE06, DD-PBE0, HISS, with the search for lower states, in our DFT code, 8 runs (155 atoms): 39 to 57 s each on one H100.", "HSE06 saddle search and single point, in our DFT code, 4 runs (155 atoms): 24 to 32 s each on one H100.", "r²SCAN relaxation and single point, in our DFT code, 4 runs (155 atoms): 165 to 497 s each on 8 vCPUs (AMD EPYC, Intel Xeon).", "HSE06 relaxation and single point, in our DFT code, 4 runs (155 atoms): 21 to 35 s each on one H100.", "the whole cell's rough r²SCAN force constants, by finite differences, in our DFT code, 6 runs (155 atoms): 169 to 210 s each on one H100."]}